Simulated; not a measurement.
{"series": "Ordered monolayers: R–PO(OH)₂ → RPO₃H* + H*; bare monoclinic HfO₂(-111); 2.29 molecules per nm²", "what_changes": "the tail", "about": "These values are gathered from the members' own records, and the series may have further members that aren't given here. A pair of members is compared in the methods that have both. The methods disagree on it if two put it in opposite orders, each by more than any stated margin, and it's otherwise too close to tell if one is within that margin. Signs are counted likewise. A percentage is null where the mean size is within the margin. Agreement between methods doesn't show that they're right.", "quantities": [{"quantity": "the energy of the equation, per molecule, in eV", "methods_and_checks": ["Plane-wave PAW DFT in VASP 6.6.1, at 0 K with no vibrations. rev-vdW-DF2 relaxed the structures, and r²SCAN+rVV10, optB88-vdW and BEEF-vdW are single points on those. These calculations missed our marks against measured monolayers, as their changes of work function are off by 69 to 87%, mostly too negative, and their energies are unchecked. A second, harder search of 55 random layers found a packing over 0.1 eV lower for 3 of them, by up to 0.3 eV (16%). It moved their changes of work function, which depend strongly on the packing, by about 0.14 eV (12%) on average, and by up to 1.6 eV."], "members": [{"member": "R = ethyl", "note": "Protons moved as it relaxed. In each cell the molecules have given 2 to the face, where by the equation they give 1. The values are of the relaxed structure.", "rev-vdW-DF2": -3.75, "r²SCAN+rVV10": -4.19, "optB88-vdW": -3.9, "BEEF-vdW": -3.1}, {"member": "R = butyl", "note": "Protons moved as it relaxed. In each cell the molecules have given 2 to the face, where by the equation they give 1. The values are of the relaxed structure.", "rev-vdW-DF2": -3.99, "r²SCAN+rVV10": -4.44, "optB88-vdW": -4.23, "BEEF-vdW": -3.28}, {"member": "R = 1H,1H,2H,2H-perfluorohexyl", "note": "Protons moved as it relaxed. In each cell the molecules have given 2 to the face, where by the equation they give 1. The values are of the relaxed structure.", "rev-vdW-DF2": -4.06, "r²SCAN+rVV10": -4.56, "optB88-vdW": -4.39, "BEEF-vdW": -3.49}, {"member": "R = pentafluorophenyl", "note": "Protons moved as it relaxed. In each cell the molecules have given 2 to the face, where by the equation they give 1. The values are of the relaxed structure.", "rev-vdW-DF2": -3.93, "r²SCAN+rVV10": -4.4, "optB88-vdW": -4.15, "BEEF-vdW": -3.34}, {"member": "R = phenyl", "note": "Protons moved as it relaxed. In each cell the molecules have given 2 to the face, where by the equation they give 1. The values are of the relaxed structure.", "rev-vdW-DF2": -3.81, "r²SCAN+rVV10": -4.25, "optB88-vdW": -3.98, "BEEF-vdW": -3.17}, {"member": "R = benzyl", "note": "Protons moved as it relaxed. In each cell the molecules have given 2 to the face, where by the equation they give 1. The values are of the relaxed structure.", "rev-vdW-DF2": -4.04, "r²SCAN+rVV10": -4.52, "optB88-vdW": -4.32, "BEEF-vdW": -3.27}, {"member": "R = octyl", "note": "Protons moved as it relaxed. In each cell the molecules have given 2 to the face, where by the equation they give 1. The values are of the relaxed structure.", "rev-vdW-DF2": -4.08, "r²SCAN+rVV10": -4.54, "optB88-vdW": -4.41, "BEEF-vdW": -3.4}, {"member": "R = 1H,1H,2H,2H-perfluorodecyl", "note": "Protons moved as it relaxed. In each cell the molecules have given 2 to the face, where by the equation they give 1. The values are of the relaxed structure.", "rev-vdW-DF2": -4.26, "r²SCAN+rVV10": -4.83, "optB88-vdW": -4.8, "BEEF-vdW": -3.81}, {"member": "R = 11-aminoundecyl", "note": "Protons moved as it relaxed. In each cell the molecules have given 2 to the face, where by the equation they give 1. The values are of the relaxed structure.", "rev-vdW-DF2": -4.4, "r²SCAN+rVV10": -4.84, "optB88-vdW": -4.86, "BEEF-vdW": -3.69}, {"member": "R = 11-hydroxyundecyl", "note": "Protons moved as it relaxed. In each cell the molecules have given 2 to the face, where by the equation they give 1. The values are of the relaxed structure.", "rev-vdW-DF2": -4.4, "r²SCAN+rVV10": -4.85, "optB88-vdW": -4.86, "BEEF-vdW": -3.69}, {"member": "R = undec-10-enyl", "note": "Protons moved as it relaxed. In each cell the molecules have given 2 to the face, where by the equation they give 1. The values are of the relaxed structure.", "rev-vdW-DF2": -4.31, "r²SCAN+rVV10": -4.78, "optB88-vdW": -4.73, "BEEF-vdW": -3.58}, {"member": "R = undecyl", "note": "Protons moved as it relaxed. In each cell the molecules have given 2 to the face, where by the equation they give 1. The values are of the relaxed structure.", "rev-vdW-DF2": -4.33, "r²SCAN+rVV10": -4.77, "optB88-vdW": -4.75, "BEEF-vdW": -3.62}, {"member": "R = biphenyl-4-yl", "rev-vdW-DF2": -3.91, "r²SCAN+rVV10": -4.27, "optB88-vdW": -4.27, "BEEF-vdW": -3.41}, {"member": "R = dodecyl", "note": "Protons moved as it relaxed. In each cell the molecules have given 2 to the face, where by the equation they give 1. The values are of the relaxed structure.", "rev-vdW-DF2": -4.39, "r²SCAN+rVV10": -4.83, "optB88-vdW": -4.86, "BEEF-vdW": -3.69}, {"member": "R = octadecyl", "note": "Protons moved as it relaxed. In each cell the molecules have given 2 to the face, where by the equation they give 1. The values are of the relaxed structure.", "rev-vdW-DF2": -4.94, "r²SCAN+rVV10": -5.37, "optB88-vdW": -5.62, "BEEF-vdW": -4.11}], "agreement": {"margin": 0.1, "all methods": {"on_each_member's_sign": {"agree": 15, "disagree": 0}, "on_each_pair's_order": {"agree": 71, "disagree": 6, "too_close_to_tell": 28}}, "r²SCAN+rVV10 against rev-vdW-DF2": {"on_each_member's_sign": {"agree": 15, "disagree": 0}, "on_each_pair's_order": {"agree": 78, "disagree": 0, "too_close_to_tell": 27}, "mean_difference": -0.456, "mean_absolute_difference_as_percent_of_the_mean_size": 10.9, "mean_absolute_difference_in_changes_between_members_as_percent_of_their_mean_size": 13.1}, "optB88-vdW against rev-vdW-DF2": {"on_each_member's_sign": {"agree": 15, "disagree": 0}, "on_each_pair's_order": {"agree": 78, "disagree": 0, "too_close_to_tell": 27}, "mean_difference": -0.369, "mean_absolute_difference_as_percent_of_the_mean_size": 8.8, "mean_absolute_difference_in_changes_between_members_as_percent_of_their_mean_size": 49.5}, "BEEF-vdW against rev-vdW-DF2": {"on_each_member's_sign": {"agree": 15, "disagree": 0}, "on_each_pair's_order": {"agree": 72, "disagree": 4, "too_close_to_tell": 29}, "mean_difference": 0.663, "mean_absolute_difference_as_percent_of_the_mean_size": 15.9, "mean_absolute_difference_in_changes_between_members_as_percent_of_their_mean_size": 33.0}}}, {"quantity": "the change of work function, in eV", "methods_and_checks": ["Plane-wave PAW DFT in VASP 6.6.1, at 0 K with no vibrations. rev-vdW-DF2 relaxed the structures, and r²SCAN+rVV10, optB88-vdW and BEEF-vdW are single points on those. These calculations missed our marks against measured monolayers, as their changes of work function are off by 69 to 87%, mostly too negative, and their energies are unchecked. A second, harder search of 55 random layers found a packing over 0.1 eV lower for 3 of them, by up to 0.3 eV (16%). It moved their changes of work function, which depend strongly on the packing, by about 0.14 eV (12%) on average, and by up to 1.6 eV."], "members": [{"member": "R = ethyl", "note": "Protons moved as it relaxed. In each cell the molecules have given 2 to the face, where by the equation they give 1. The values are of the relaxed structure.", "rev-vdW-DF2": -1.42, "r²SCAN+rVV10": -1.37, "optB88-vdW": -1.41, "BEEF-vdW": -1.29}, {"member": "R = butyl", "note": "Protons moved as it relaxed. In each cell the molecules have given 2 to the face, where by the equation they give 1. The values are of the relaxed structure.", "rev-vdW-DF2": -1.25, "r²SCAN+rVV10": -1.21, "optB88-vdW": -1.24, "BEEF-vdW": -1.14}, {"member": "R = 1H,1H,2H,2H-perfluorohexyl", "note": "Protons moved as it relaxed. In each cell the molecules have given 2 to the face, where by the equation they give 1. The values are of the relaxed structure.", "rev-vdW-DF2": -0.01, "r²SCAN+rVV10": 0.05, "optB88-vdW": 0.01, "BEEF-vdW": 0.11}, {"member": "R = pentafluorophenyl", "note": "Protons moved as it relaxed. In each cell the molecules have given 2 to the face, where by the equation they give 1. The values are of the relaxed structure.", "rev-vdW-DF2": -0.08, "r²SCAN+rVV10": -0.05, "optB88-vdW": -0.06, "BEEF-vdW": 0.06}, {"member": "R = phenyl", "note": "Protons moved as it relaxed. In each cell the molecules have given 2 to the face, where by the equation they give 1. The values are of the relaxed structure.", "rev-vdW-DF2": -1.47, "r²SCAN+rVV10": -1.43, "optB88-vdW": -1.47, "BEEF-vdW": -1.35}, {"member": "R = benzyl", "note": "Protons moved as it relaxed. In each cell the molecules have given 2 to the face, where by the equation they give 1. The values are of the relaxed structure.", "rev-vdW-DF2": -0.92, "r²SCAN+rVV10": -0.86, "optB88-vdW": -0.92, "BEEF-vdW": -0.82}, {"member": "R = octyl", "note": "Protons moved as it relaxed. In each cell the molecules have given 2 to the face, where by the equation they give 1. The values are of the relaxed structure.", "rev-vdW-DF2": -1.29, "r²SCAN+rVV10": -1.25, "optB88-vdW": -1.28, "BEEF-vdW": -1.18}, {"member": "R = 1H,1H,2H,2H-perfluorodecyl", "note": "Protons moved as it relaxed. In each cell the molecules have given 2 to the face, where by the equation they give 1. The values are of the relaxed structure.", "rev-vdW-DF2": -0.02, "r²SCAN+rVV10": 0.03, "optB88-vdW": -0.01, "BEEF-vdW": 0.09}, {"member": "R = 11-aminoundecyl", "note": "Protons moved as it relaxed. In each cell the molecules have given 2 to the face, where by the equation they give 1. The values are of the relaxed structure.", "rev-vdW-DF2": -1.92, "r²SCAN+rVV10": -1.89, "optB88-vdW": -1.92, "BEEF-vdW": -1.79}, {"member": "R = 11-hydroxyundecyl", "note": "Protons moved as it relaxed. In each cell the molecules have given 2 to the face, where by the equation they give 1. The values are of the relaxed structure.", "rev-vdW-DF2": -1.34, "r²SCAN+rVV10": -1.3, "optB88-vdW": -1.34, "BEEF-vdW": -1.23}, {"member": "R = undec-10-enyl", "note": "Protons moved as it relaxed. In each cell the molecules have given 2 to the face, where by the equation they give 1. The values are of the relaxed structure.", "rev-vdW-DF2": -1.13, "r²SCAN+rVV10": -1.08, "optB88-vdW": -1.12, "BEEF-vdW": -1.02}, {"member": "R = undecyl", "note": "Protons moved as it relaxed. In each cell the molecules have given 2 to the face, where by the equation they give 1. The values are of the relaxed structure.", "rev-vdW-DF2": -1.36, "r²SCAN+rVV10": -1.32, "optB88-vdW": -1.35, "BEEF-vdW": -1.25}, {"member": "R = biphenyl-4-yl", "rev-vdW-DF2": -0.99, "r²SCAN+rVV10": -0.97, "optB88-vdW": -1.0, "BEEF-vdW": -0.93}, {"member": "R = dodecyl", "note": "Protons moved as it relaxed. In each cell the molecules have given 2 to the face, where by the equation they give 1. The values are of the relaxed structure.", "rev-vdW-DF2": -1.31, "r²SCAN+rVV10": -1.27, "optB88-vdW": -1.3, "BEEF-vdW": -1.2}, {"member": "R = octadecyl", "note": "Protons moved as it relaxed. In each cell the molecules have given 2 to the face, where by the equation they give 1. The values are of the relaxed structure.", "rev-vdW-DF2": -1.28, "r²SCAN+rVV10": -1.24, "optB88-vdW": -1.27, "BEEF-vdW": -1.17}], "agreement": {"margin": 0.3, "all methods": {"on_each_member's_sign": {"agree": 12, "disagree": 0, "too_close_to_tell": 3}, "on_each_pair's_order": {"agree": 59, "disagree": 0, "too_close_to_tell": 46}}, "r²SCAN+rVV10 against rev-vdW-DF2": {"on_each_member's_sign": {"agree": 12, "disagree": 0, "too_close_to_tell": 3}, "on_each_pair's_order": {"agree": 60, "disagree": 0, "too_close_to_tell": 45}, "mean_difference": 0.042, "mean_absolute_difference_as_percent_of_the_mean_size": 4.0, "mean_absolute_difference_in_changes_between_members_as_percent_of_their_mean_size": 2.0}, "optB88-vdW against rev-vdW-DF2": {"on_each_member's_sign": {"agree": 12, "disagree": 0, "too_close_to_tell": 3}, "on_each_pair's_order": {"agree": 60, "disagree": 0, "too_close_to_tell": 45}, "mean_difference": 0.00733, "mean_absolute_difference_as_percent_of_the_mean_size": 0.8, "mean_absolute_difference_in_changes_between_members_as_percent_of_their_mean_size": 1.4}, "BEEF-vdW against rev-vdW-DF2": {"on_each_member's_sign": {"agree": 12, "disagree": 0, "too_close_to_tell": 3}, "on_each_pair's_order": {"agree": 59, "disagree": 0, "too_close_to_tell": 46}, "mean_difference": 0.112, "mean_absolute_difference_as_percent_of_the_mean_size": 10.6, "mean_absolute_difference_in_changes_between_members_as_percent_of_their_mean_size": 2.8}}}]}